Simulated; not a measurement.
{"material": "amorphous Si₅₈Y₃₇Ti₅ oxynitride with 12% N", "family": "silicate, aluminate and oxynitride glasses", "design": {"Al": 0, "Mg": 0, "Sr": 0, "La": 0, "Y": 37, "Sc": 0, "Ta": 0, "Ti": 5, "nitrogen": 12}, "nominal_atomic_percent": {"Si": 21.38, "Y": 13.64, "Ti": 1.84, "O": 55.55, "N": 7.58}, "method": "One small cell of this glass, which a learned potential quenched from the melt. r²SCAN in the DFT code relaxed the atoms without spin, in a cell whose volume the potential had set, and HSE06 was run on the result. A gap lies between a cell's highest filled and lowest empty levels at Γ, so tail and defect states count. The formation energy is from the elements' crystals and O₂ and N₂ molecules, with no correction. The quench is many orders of magnitude faster than any real melt's, and the glass has no hydrogen or pores, so a deposited film may be denser or lighter. This composition may crystallise, unmix or lose nitrogen when it is really melted.", "check_against_measurements": "None of these values has been checked against measurements.", "atoms_in_the_cell": {"N": 6, "O": 45, "Si": 17, "Ti": 1, "Y": 12}, "shows_crystalline_order": false, "formation_energy_ev_per_atom": -3.05, "r2scan_gap_ev": 2.788, "hse06_gap_ev": 4.037, "relaxation": {"converged": true, "steps": 9, "energy_change_ev": -0.1, "largest_force_left_ev_per_angstrom": 0.038}, "structure_from_the_learned_potential": {"cubic_cell_side_angstrom": 10.316, "positions_angstrom": {"N": [[3.338, 9.385, 1.854], [0.557, 10.153, 7.717], [3.693, 1.406, 0.459], [9.443, 3.027, 5.073], [0.632, 2.095, 9.668], [0.872, 7.516, 8.508]], "O": [[5.411, 10.118, 7.135], [7.36, 2.522, 3.51], [9.946, 9.508, 0.904], [3.959, 3.652, 2.901], [0.546, 0.746, 4.861], [1.69, 7.253, 1.255], [8.373, 7.275, 1.658], [8.574, 9.448, 3.208], [5.268, 0.494, 3.368], [4.813, 9.463, 9.685], [5.739, 7.735, 8.288], [5.348, 3.344, 0.225], [1.977, 3.1, 4.736], [6.444, 5.619, 0.569], [10.273, 5.436, 3.714], [5.22, 7.375, 5.674], [8.953, 1.846, 7.835], [7.305, 0.029, 1.057], [7.699, 0.682, 5.505], [3.646, 9.427, 4.653], [6.37, 7.999, 3.059], [2.201, 9.664, 9.815], [7.097, 5.982, 6.857], [2.882, 3.848, 9.47], [0.747, 7.825, 5.03], [3.166, 8.73, 7.625], [8.073, 7.285, 9.095], [9.489, 1.384, 2.09], [1.383, 3.086, 2.065], [2.166, 5.806, 6.768], [6.36, 5.403, 4.269], [9.894, 6.038, 6.39], [4.661, 4.89, 6.24], [4.544, 2.394, 8.208], [7.671, 3.391, 1.129], [2.729, 1.241, 3.12], [3.391, 6.866, 3.287], [4.415, 7.094, 0.995], [7.26, 3.83, 8.824], [0.36, 4.796, 8.417], [7.75, 8.604, 6.702], [8.605, 7.299, 4.452], [7.037, 3.042, 6.155], [10.176, 4.874, 0.716], [1.059, 2.401, 6.958]], "Si": [[3.599, 10.077, 0.281], [7.974, 7.893, 3.073], [3.116, 7.623, 1.84], [0.202, 1.442, 8.144], [0.611, 2.263, 5.333], [8.785, 10.275, 1.757], [0.799, 6.153, 7.571], [7.906, 2.25, 4.988], [4.043, 2.688, 9.745], [6.814, 4.161, 0.007], [1.605, 9.025, 8.385], [7.289, 7.423, 7.69], [2.579, 2.894, 3.176], [5.839, 5.835, 5.717], [10.041, 6.561, 4.787], [3.731, 10.271, 3.29], [4.731, 9.018, 8.078]], "Ti": [[0.983, 3.856, 10.043]], "Y": [[5.114, 5.539, 2.556], [6.689, 1.626, 7.689], [1.155, 0.894, 1.199], [6.052, 9.36, 5.014], [9.383, 3.683, 2.6], [6.451, 7.81, 0.383], [2.99, 7.448, 5.363], [3.08, 3.784, 7.021], [6.152, 1.822, 1.879], [10.127, 7.184, 0.295], [9.646, 9.556, 5.774], [8.685, 4.181, 7.163]]}}, "structure_relaxed_by_dft": {"cubic_cell_side_angstrom": 10.316, "positions_angstrom": {"N": [[3.365, 9.35, 1.851], [0.601, 10.187, 7.71], [3.695, 1.394, 0.457], [9.429, 3.038, 5.085], [0.601, 2.144, 9.656], [0.863, 7.538, 8.487]], "O": [[5.429, 10.12, 7.158], [7.348, 2.544, 3.516], [9.911, 9.522, 0.865], [3.97, 3.574, 2.885], [0.535, 0.756, 4.907], [1.694, 7.253, 1.228], [8.357, 7.316, 1.655], [8.611, 9.472, 3.205], [5.217, 0.519, 3.405], [4.804, 9.447, 9.697], [5.765, 7.74, 8.314], [5.346, 3.335, 0.244], [1.934, 3.112, 4.667], [6.473, 5.591, 0.582], [10.274, 5.439, 3.703], [5.218, 7.387, 5.696], [8.974, 1.839, 7.806], [7.298, 0.082, 1.088], [7.686, 0.697, 5.494], [3.606, 9.404, 4.636], [6.381, 8.065, 3.101], [2.183, 9.663, 9.827], [7.109, 5.987, 6.852], [2.9, 3.842, 9.49], [0.753, 7.804, 5.043], [3.185, 8.72, 7.639], [8.097, 7.246, 9.1], [9.521, 1.391, 2.104], [1.412, 3.098, 1.974], [2.166, 5.805, 6.751], [6.34, 5.423, 4.263], [9.899, 6.006, 6.39], [4.667, 4.894, 6.243], [4.558, 2.391, 8.222], [7.661, 3.354, 1.138], [2.656, 1.206, 3.108], [3.38, 6.821, 3.274], [4.413, 7.038, 0.998], [7.268, 3.785, 8.828], [0.397, 4.821, 8.448], [7.774, 8.601, 6.722], [8.612, 7.312, 4.45], [7.031, 3.061, 6.155], [10.129, 4.861, 0.717], [1.069, 2.458, 6.949]], "Si": [[3.589, 10.069, 0.289], [7.982, 7.935, 3.082], [3.119, 7.587, 1.827], [0.226, 1.472, 8.119], [0.604, 2.285, 5.33], [8.784, 10.3, 1.755], [0.812, 6.163, 7.568], [7.898, 2.264, 4.99], [4.05, 2.682, 9.753], [6.823, 4.131, 0.011], [1.625, 9.036, 8.377], [7.309, 7.422, 7.701], [2.557, 2.865, 3.129], [5.847, 5.855, 5.721], [10.039, 6.551, 4.783], [3.7, 10.268, 3.285], [4.743, 9.011, 8.089]], "Ti": [[0.992, 3.877, 10.08]], "Y": [[5.088, 5.469, 2.547], [6.706, 1.647, 7.691], [1.129, 0.878, 1.155], [6.025, 9.385, 5.014], [9.381, 3.684, 2.585], [6.449, 7.763, 0.392], [2.993, 7.423, 5.346], [3.1, 3.805, 7.055], [6.11, 1.833, 1.904], [10.112, 7.191, 0.283], [9.658, 9.549, 5.774], [8.72, 4.166, 7.174]]}}, "run_times": ["a learned potential's quench at 7 K/ps in LAMMPS, 4 melts to a run, 4 runs (399 to 401 atoms): 3,886 to 4,923 s each on 4 vCPUs (AMD EPYC).", "a learned potential's quench of 6 small cells in LAMMPS (79 atoms): 286 s on 4 vCPUs (AMD EPYC).", "r²SCAN relaxation, 6 runs (79 to 81 atoms): 27 to 76 s each on 16 vCPUs (AMD EPYC).", "r²SCAN single point, 6 runs (79 to 81 atoms): 7 to 16 s each on 16 vCPUs (AMD EPYC, Intel Xeon).", "HSE06 single point, 6 runs (79 to 81 atoms): 13 to 26 s each on 16 vCPUs (AMD EPYC)."]}